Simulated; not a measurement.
{"series": "added HX (3.1 per nm², or 4/9 for each (1×1) cell of the unreconstructed face), on hydroxylated anatase TiO₂(001), with 4.7 terminal OH per nm²", "what_changes": "the halogen X", "about": "These values are gathered from the members' own records, and the series may have further members that aren't given here. A pair of members is compared in the methods that have both. The methods disagree on it if two put it in opposite orders, each by more than any stated margin, and it's otherwise too close to tell if one is within that margin. Signs are counted likewise. A percentage is null where the mean size is within the margin. Agreement between methods doesn't show that they're right.", "quantities": [{"quantity": "the mean energy of HX(g) → HX(surface, split or whole), in eV", "methods_and_checks": ["r²SCAN+rVV10, on the lowest structures that a search on learned potentials and DFT's relaxations found. A mean or a change counts from the starting surface. RPBE, rev-vdW-DF2 and HSE06 are single points on the r²SCAN+rVV10 structures and lattice, and of those only rev-vdW-DF2 has dispersion. The cell keeps the untreated lattice, so a modified layer can be strained. Energies have no zero-point, thermal or spin–orbit terms, and none is a barrier. These values haven't been checked against measurements."], "members": [{"member": "F", "note": "The added atoms lie on the surface, and break none of its back bonds. Still whole: 0 of the 4 HF. Formed, and still on the surface: 4 H₂O (2 bonded to an atom of the surface).", "r²SCAN+rVV10": -1.3, "RPBE": -0.78, "rev-vdW-DF2": -1.14, "HSE06": -1.03}, {"member": "Cl", "note": "The added atoms lie on the surface, and break none of its back bonds. Still whole: 0 of the 4 HCl. Formed, and still on the surface: 3 H₂O (3 bonded to an atom of the surface).", "r²SCAN+rVV10": -1.13, "RPBE": -0.32, "rev-vdW-DF2": -0.93, "HSE06": -0.76}], "agreement": {"margin": 0.03, "all methods": {"on_each_member's_sign": {"agree": 2, "disagree": 0}, "on_each_pair's_order": {"agree": 1, "disagree": 0}}, "RPBE against r²SCAN+rVV10": {"on_each_member's_sign": {"agree": 2, "disagree": 0}, "on_each_pair's_order": {"agree": 1, "disagree": 0}, "mean_difference": 0.665, "mean_absolute_difference_as_percent_of_the_mean_size": 54.7, "mean_absolute_difference_in_changes_between_members_as_percent_of_their_mean_size": 170.6}, "rev-vdW-DF2 against r²SCAN+rVV10": {"on_each_member's_sign": {"agree": 2, "disagree": 0}, "on_each_pair's_order": {"agree": 1, "disagree": 0}, "mean_difference": 0.18, "mean_absolute_difference_as_percent_of_the_mean_size": 14.8, "mean_absolute_difference_in_changes_between_members_as_percent_of_their_mean_size": 23.5}, "HSE06 against r²SCAN+rVV10": {"on_each_member's_sign": {"agree": 2, "disagree": 0}, "on_each_pair's_order": {"agree": 1, "disagree": 0}, "mean_difference": 0.32, "mean_absolute_difference_as_percent_of_the_mean_size": 26.3, "mean_absolute_difference_in_changes_between_members_as_percent_of_their_mean_size": 58.8}}}, {"quantity": "the rise of the vacuum level over the slab's inside, in eV", "methods_and_checks": ["r²SCAN+rVV10, on the lowest structures that a search on learned potentials and DFT's relaxations found. A mean or a change counts from the starting surface. RPBE, rev-vdW-DF2 and HSE06 are single points on the r²SCAN+rVV10 structures and lattice, and of those only rev-vdW-DF2 has dispersion. The cell keeps the untreated lattice, so a modified layer can be strained. Energies have no zero-point, thermal or spin–orbit terms, and none is a barrier. These values haven't been checked against measurements."], "members": [{"member": "F", "r²SCAN+rVV10": -0.13, "RPBE": -0.12, "rev-vdW-DF2": -0.11, "HSE06": -0.14}, {"member": "Cl", "r²SCAN+rVV10": 0.16, "RPBE": 0.22, "rev-vdW-DF2": 0.16, "HSE06": 0.11}], "agreement": {"margin": 0.03, "all methods": {"on_each_member's_sign": {"agree": 2, "disagree": 0}, "on_each_pair's_order": {"agree": 1, "disagree": 0}}, "RPBE against r²SCAN+rVV10": {"on_each_member's_sign": {"agree": 2, "disagree": 0}, "on_each_pair's_order": {"agree": 1, "disagree": 0}, "mean_difference": 0.035, "mean_absolute_difference_as_percent_of_the_mean_size": 24.1, "mean_absolute_difference_in_changes_between_members_as_percent_of_their_mean_size": 17.2}, "rev-vdW-DF2 against r²SCAN+rVV10": {"on_each_member's_sign": {"agree": 2, "disagree": 0}, "on_each_pair's_order": {"agree": 1, "disagree": 0}, "mean_difference": 0.01, "mean_absolute_difference_as_percent_of_the_mean_size": 6.9, "mean_absolute_difference_in_changes_between_members_as_percent_of_their_mean_size": 6.9}, "HSE06 against r²SCAN+rVV10": {"on_each_member's_sign": {"agree": 2, "disagree": 0}, "on_each_pair's_order": {"agree": 1, "disagree": 0}, "mean_difference": -0.03, "mean_absolute_difference_as_percent_of_the_mean_size": 20.7, "mean_absolute_difference_in_changes_between_members_as_percent_of_their_mean_size": 13.8}}}, {"quantity": "the energy to take off H₂O(g), in eV", "methods_and_checks": ["r²SCAN+rVV10. Each value is one local removal from the lowest structure that a search found, with ligands from within 5 Å. What stays behind was only relaxed, so a value is an upper bound, and can jump by several eV between members with the atom that was within reach and how well its hole heals. All the methods share those structures, so their agreement doesn't make such a jump a trend in etching. None has been checked against a measurement. RPBE, rev-vdW-DF2 and HSE06 are single points on the r²SCAN+rVV10 structures and lattice, and of those only rev-vdW-DF2 has dispersion. The cell keeps the untreated lattice, so a modified layer can be strained. Energies have no zero-point, thermal or spin–orbit terms, and none is a barrier."], "members": [{"member": "F", "note": "Bonds cut: none. It had 2 of its 2 ligands already.", "r²SCAN+rVV10": 0.9, "RPBE": 0.32, "rev-vdW-DF2": 0.78, "HSE06": 0.65}, {"member": "Cl", "note": "Bonds cut: 1 Ti–O. It had 2 of its 2 ligands already.", "r²SCAN+rVV10": 1.35, "RPBE": 0.69, "rev-vdW-DF2": 1.18, "HSE06": 1.09}], "agreement": {"margin": 0.03, "all methods": {"on_each_member's_sign": {"agree": 2, "disagree": 0}, "on_each_pair's_order": {"agree": 1, "disagree": 0}}, "RPBE against r²SCAN+rVV10": {"on_each_member's_sign": {"agree": 2, "disagree": 0}, "on_each_pair's_order": {"agree": 1, "disagree": 0}, "mean_difference": -0.62, "mean_absolute_difference_as_percent_of_the_mean_size": 55.1, "mean_absolute_difference_in_changes_between_members_as_percent_of_their_mean_size": 17.8}, "rev-vdW-DF2 against r²SCAN+rVV10": {"on_each_member's_sign": {"agree": 2, "disagree": 0}, "on_each_pair's_order": {"agree": 1, "disagree": 0}, "mean_difference": -0.145, "mean_absolute_difference_as_percent_of_the_mean_size": 12.9, "mean_absolute_difference_in_changes_between_members_as_percent_of_their_mean_size": 11.1}, "HSE06 against r²SCAN+rVV10": {"on_each_member's_sign": {"agree": 2, "disagree": 0}, "on_each_pair's_order": {"agree": 1, "disagree": 0}, "mean_difference": -0.255, "mean_absolute_difference_as_percent_of_the_mean_size": 22.7, "mean_absolute_difference_in_changes_between_members_as_percent_of_their_mean_size": 2.2}}}]}